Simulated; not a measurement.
{"series": "Paramagnetic defects on a site of In in crystalline InGaZnO₄, with Ga and Zn ordered in rows, at the charge +1", "what_changes": "what is there (a small v is a vacancy)", "about": "These values are gathered from the members' own records, and the series may have further members that aren't given here. A pair of members is compared in the methods that have both. The methods disagree on it if two put it in opposite orders, each by more than any stated margin, and it's otherwise too close to tell if one is within that margin. Signs are counted likewise. A percentage is null where the mean size is within the margin. Agreement between methods doesn't show that they're right.", "quantities": [{"quantity": "the principal hyperfine coupling of ⁶⁹Ga, for the shell and along the axis where it's largest in HSE06, in MHz", "methods_and_checks": ["These are calculated by DFT in VASP, in HSE06, a dielectric-dependent PBE0, r²SCAN and PBEsol, all at HSE06's static structure, with no spin–orbit coupling. Even in the hybrids, a small isotropic part can be off by tens of per cent or more for that reason, as each record's tests on radicals show. Each cell has one k-point. For the same spin density a coupling goes as 1/S. Against measured couplings, HSE06's median error in size was 7% for nuclei other than transition-metal guests' own, which passed our check, and 39% for those, which missed it: d³ and d⁵ ions were too small, and the d⁷ and d⁸ ions of Co, Ni and Cu too large."], "members": [{"member": "W_In, S = 1", "note": "on site 1 of In's 2 kinds (6 O at a mean 2.19 Å in the crystal); its one k-point may be rough; the PAW file's error in its metal's a is large. In PBEsol this coupling differs between the one k-point and a mesh by 72% of the larger.", "HSE06": 16.6, "DD-PBE0": 16.6, "r²SCAN": 16.6, "PBEsol": 9.07}, {"member": "Zn_In, S = 1", "note": "on site 1 of In's 2 kinds (6 O at a mean 2.19 Å in the crystal)", "HSE06": -11.2, "DD-PBE0": -11.1, "r²SCAN": -9.64, "PBEsol": -6.89}], "agreement": {"margin": 1.0, "all methods": {"on_each_member's_sign": {"agree": 2, "disagree": 0}, "on_each_pair's_order": {"agree": 1, "disagree": 0}}, "DD-PBE0 against HSE06": {"on_each_member's_sign": {"agree": 2, "disagree": 0}, "on_each_pair's_order": {"agree": 1, "disagree": 0}, "mean_difference": 0.05, "mean_absolute_difference_as_percent_of_the_mean_size": 0.4, "mean_absolute_difference_in_changes_between_members_as_percent_of_their_mean_size": 0.4}, "r²SCAN against HSE06": {"on_each_member's_sign": {"agree": 2, "disagree": 0}, "on_each_pair's_order": {"agree": 1, "disagree": 0}, "mean_difference": 0.78, "mean_absolute_difference_as_percent_of_the_mean_size": 5.6, "mean_absolute_difference_in_changes_between_members_as_percent_of_their_mean_size": 5.6}, "PBEsol against HSE06": {"on_each_member's_sign": {"agree": 2, "disagree": 0}, "on_each_pair's_order": {"agree": 1, "disagree": 0}, "mean_difference": -1.61, "mean_absolute_difference_as_percent_of_the_mean_size": 42.6, "mean_absolute_difference_in_changes_between_members_as_percent_of_their_mean_size": 42.6}}}, {"quantity": "the principal hyperfine coupling of ¹¹⁵In, for the shell and along the axis where it's largest in HSE06, in MHz", "methods_and_checks": ["These are calculated by DFT in VASP, in HSE06, a dielectric-dependent PBE0, r²SCAN and PBEsol, all at HSE06's static structure, with no spin–orbit coupling. Even in the hybrids, a small isotropic part can be off by tens of per cent or more for that reason, as each record's tests on radicals show. Each cell has one k-point. For the same spin density a coupling goes as 1/S. Against measured couplings, HSE06's median error in size was 7% for nuclei other than transition-metal guests' own, which passed our check, and 39% for those, which missed it: d³ and d⁵ ions were too small, and the d⁷ and d⁸ ions of Co, Ni and Cu too large."], "members": [{"member": "W_In, S = 1", "note": "on site 1 of In's 2 kinds (6 O at a mean 2.19 Å in the crystal); its one k-point may be rough; the PAW file's error in its metal's a is large. In PBEsol this coupling differs between the one k-point and a mesh by 24% of the larger.", "HSE06": 240.0, "DD-PBE0": 238.0, "r²SCAN": 311.0, "PBEsol": 411.0}, {"member": "Zn_In, S = 1", "note": "on site 1 of In's 2 kinds (6 O at a mean 2.19 Å in the crystal)", "HSE06": -118.0, "DD-PBE0": -117.0, "r²SCAN": -70.8, "PBEsol": -51.2}], "agreement": {"margin": 1.0, "all methods": {"on_each_member's_sign": {"agree": 2, "disagree": 0}, "on_each_pair's_order": {"agree": 1, "disagree": 0}}, "DD-PBE0 against HSE06": {"on_each_member's_sign": {"agree": 2, "disagree": 0}, "on_each_pair's_order": {"agree": 1, "disagree": 0}, "mean_difference": -0.5, "mean_absolute_difference_as_percent_of_the_mean_size": 0.8, "mean_absolute_difference_in_changes_between_members_as_percent_of_their_mean_size": 0.8}, "r²SCAN against HSE06": {"on_each_member's_sign": {"agree": 2, "disagree": 0}, "on_each_pair's_order": {"agree": 1, "disagree": 0}, "mean_difference": 59.1, "mean_absolute_difference_as_percent_of_the_mean_size": 33.0, "mean_absolute_difference_in_changes_between_members_as_percent_of_their_mean_size": 6.6}, "PBEsol against HSE06": {"on_each_member's_sign": {"agree": 2, "disagree": 0}, "on_each_pair's_order": {"agree": 1, "disagree": 0}, "mean_difference": 119.0, "mean_absolute_difference_as_percent_of_the_mean_size": 66.4, "mean_absolute_difference_in_changes_between_members_as_percent_of_their_mean_size": 29.1}}}, {"quantity": "the principal hyperfine coupling of ¹⁷O, for the shell and along the axis where it's largest in HSE06, in MHz", "methods_and_checks": ["These are calculated by DFT in VASP, in HSE06, a dielectric-dependent PBE0, r²SCAN and PBEsol, all at HSE06's static structure, with no spin–orbit coupling. Even in the hybrids, a small isotropic part can be off by tens of per cent or more for that reason, as each record's tests on radicals show. Each cell has one k-point. For the same spin density a coupling goes as 1/S. Against measured couplings, HSE06's median error in size was 7% for nuclei other than transition-metal guests' own, which passed our check, and 39% for those, which missed it: d³ and d⁵ ions were too small, and the d⁷ and d⁸ ions of Co, Ni and Cu too large."], "members": [{"member": "W_In, S = 1", "note": "on site 1 of In's 2 kinds (6 O at a mean 2.19 Å in the crystal); its one k-point may be rough; the PAW file's error in its metal's a is large", "HSE06": -6.23, "DD-PBE0": -6.26, "r²SCAN": -9.63, "PBEsol": -9.16}, {"member": "Zn_In, S = 1", "note": "on site 1 of In's 2 kinds (6 O at a mean 2.19 Å in the crystal)", "HSE06": -86.9, "DD-PBE0": -87.0, "r²SCAN": -67.4, "PBEsol": -42.8}], "agreement": {"margin": 1.0, "all methods": {"on_each_member's_sign": {"agree": 2, "disagree": 0}, "on_each_pair's_order": {"agree": 1, "disagree": 0}}, "DD-PBE0 against HSE06": {"on_each_member's_sign": {"agree": 2, "disagree": 0}, "on_each_pair's_order": {"agree": 1, "disagree": 0}, "mean_difference": -0.065, "mean_absolute_difference_as_percent_of_the_mean_size": 0.1, "mean_absolute_difference_in_changes_between_members_as_percent_of_their_mean_size": 0.1}, "r²SCAN against HSE06": {"on_each_member's_sign": {"agree": 2, "disagree": 0}, "on_each_pair's_order": {"agree": 1, "disagree": 0}, "mean_difference": 8.05, "mean_absolute_difference_as_percent_of_the_mean_size": 24.6, "mean_absolute_difference_in_changes_between_members_as_percent_of_their_mean_size": 28.4}, "PBEsol against HSE06": {"on_each_member's_sign": {"agree": 2, "disagree": 0}, "on_each_pair's_order": {"agree": 1, "disagree": 0}, "mean_difference": 20.6, "mean_absolute_difference_as_percent_of_the_mean_size": 50.5, "mean_absolute_difference_in_changes_between_members_as_percent_of_their_mean_size": 58.3}}}, {"quantity": "the principal hyperfine coupling of ⁶⁷Zn, for the shell and along the axis where it's largest in HSE06, in MHz", "methods_and_checks": ["These are calculated by DFT in VASP, in HSE06, a dielectric-dependent PBE0, r²SCAN and PBEsol, all at HSE06's static structure, with no spin–orbit coupling. Even in the hybrids, a small isotropic part can be off by tens of per cent or more for that reason, as each record's tests on radicals show. Each cell has one k-point. For the same spin density a coupling goes as 1/S. Against measured couplings, HSE06's median error in size was 7% for nuclei other than transition-metal guests' own, which passed our check, and 39% for those, which missed it: d³ and d⁵ ions were too small, and the d⁷ and d⁸ ions of Co, Ni and Cu too large."], "members": [{"member": "W_In, S = 1", "note": "on site 1 of In's 2 kinds (6 O at a mean 2.19 Å in the crystal); its one k-point may be rough; the PAW file's error in its metal's a is large", "HSE06": 3.21, "DD-PBE0": 3.22, "r²SCAN": 3.6, "PBEsol": 3.59}, {"member": "Zn_In, S = 1", "note": "on site 1 of In's 2 kinds (6 O at a mean 2.19 Å in the crystal). The a of Zn is rough here, as it leaves out the core's polarisation. VASP's term for that is 14% of it in PBEsol.", "HSE06": -55.7, "DD-PBE0": -56.0, "r²SCAN": -43.9, "PBEsol": -31.3}], "agreement": {"margin": 1.0, "all methods": {"on_each_member's_sign": {"agree": 2, "disagree": 0}, "on_each_pair's_order": {"agree": 1, "disagree": 0}}, "DD-PBE0 against HSE06": {"on_each_member's_sign": {"agree": 2, "disagree": 0}, "on_each_pair's_order": {"agree": 1, "disagree": 0}, "mean_difference": -0.145, "mean_absolute_difference_as_percent_of_the_mean_size": 0.5, "mean_absolute_difference_in_changes_between_members_as_percent_of_their_mean_size": 0.5}, "r²SCAN against HSE06": {"on_each_member's_sign": {"agree": 2, "disagree": 0}, "on_each_pair's_order": {"agree": 1, "disagree": 0}, "mean_difference": 6.1, "mean_absolute_difference_as_percent_of_the_mean_size": 20.7, "mean_absolute_difference_in_changes_between_members_as_percent_of_their_mean_size": 19.4}, "PBEsol against HSE06": {"on_each_member's_sign": {"agree": 2, "disagree": 0}, "on_each_pair's_order": {"agree": 1, "disagree": 0}, "mean_difference": 12.4, "mean_absolute_difference_as_percent_of_the_mean_size": 42.1, "mean_absolute_difference_in_changes_between_members_as_percent_of_their_mean_size": 40.8}}}]}